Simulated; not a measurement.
{"series": "Paramagnetic Nb on a site of a group-IV crystal, at the charge -1, with S = 1", "what_changes": "the host or the site, and with them perhaps the atom that holds the spin", "about": "These values are gathered from the members' own records, and the series may have further members that aren't given here. A pair of members is compared in the methods that have both. The methods disagree on it if two put it in opposite orders, each by more than any stated margin, and it's otherwise too close to tell if one is within that margin. Signs are counted likewise. A percentage is null where the mean size is within the margin. Agreement between methods doesn't show that they're right.", "quantities": [{"quantity": "the isotropic hyperfine coupling of ⁹³Nb, in MHz", "methods_and_checks": ["These are calculated by DFT in VASP, in HSE06, a dielectric-dependent PBE0, r²SCAN and PBEsol, all at HSE06's static structure, with no spin–orbit coupling. Even in the hybrids, a small isotropic part can be off by tens of per cent or more for that reason, as each record's tests on radicals show. Each cell has one k-point. For the same spin density a coupling goes as 1/S. Against measured couplings, HSE06's median error in size was 7% for nuclei other than transition-metal guests' own, which passed our check, and 39% for those, which missed it: d³ and d⁵ ions were too small, and the d⁷ and d⁸ ions of Co, Ni and Cu too large."], "members": [{"member": "Nb_C(-1) in diamond", "note": "the PAW file's error in its metal's a is large", "HSE06": -94.1, "DD-PBE0": -85.6, "r²SCAN": -122.0, "PBEsol": -38.2}, {"member": "Nb_Ge(-1) in germanium", "note": "the PAW file's error in its metal's a is large", "HSE06": -48.6, "DD-PBE0": -11.9, "r²SCAN": 1.5, "PBEsol": 13.7}, {"member": "Nb_Si(-1) in 4H-SiC", "note": "on the quasi-cubic site of Si; the PAW file's error in its metal's a is large", "HSE06": -135.0, "DD-PBE0": -112.0, "r²SCAN": -151.0, "PBEsol": -61.6}, {"member": "Nb_Si(-1) in SiGe, ordered as zinc blende (the real alloy is random)", "note": "the PAW file's error in its metal's a is large", "HSE06": -47.8, "DD-PBE0": -15.5, "r²SCAN": -4.18, "PBEsol": 11.9}, {"member": "Nb_Si(-1) in silicon", "note": "the PAW file's error in its metal's a is large"}]}, {"quantity": "the net spin in the space that is nearer to the guest than to any other atom, in electrons", "methods_and_checks": ["These are calculated by DFT in VASP, in HSE06, a dielectric-dependent PBE0, r²SCAN and PBEsol, all at HSE06's static structure, with no spin–orbit coupling. Even in the hybrids, a small isotropic part can be off by tens of per cent or more for that reason, as each record's tests on radicals show. Each cell has one k-point. For the same spin density a coupling goes as 1/S. Against measured couplings, HSE06's median error in size was 7% for nuclei other than transition-metal guests' own, which passed our check, and 39% for those, which missed it: d³ and d⁵ ions were too small, and the d⁷ and d⁸ ions of Co, Ni and Cu too large."], "members": [{"member": "Nb_C(-1) in diamond", "note": "the PAW file's error in its metal's a is large", "HSE06": 1.252, "DD-PBE0": 1.225, "r²SCAN": 1.202, "PBEsol": 1.119}, {"member": "Nb_Ge(-1) in germanium", "note": "the PAW file's error in its metal's a is large", "HSE06": 1.63, "DD-PBE0": 1.499, "r²SCAN": 1.542, "PBEsol": 1.401}, {"member": "Nb_Si(-1) in 4H-SiC", "note": "on the quasi-cubic site of Si; the PAW file's error in its metal's a is large", "HSE06": 1.293, "DD-PBE0": 1.231, "r²SCAN": 1.235, "PBEsol": 1.063}, {"member": "Nb_Si(-1) in SiGe, ordered as zinc blende (the real alloy is random)", "note": "the PAW file's error in its metal's a is large", "HSE06": 1.61, "DD-PBE0": 1.468, "r²SCAN": 1.507, "PBEsol": 1.316}, {"member": "Nb_Si(-1) in silicon", "note": "the PAW file's error in its metal's a is large", "HSE06": 1.459, "DD-PBE0": 1.301, "r²SCAN": 1.323, "PBEsol": 1.122}], "agreement": {"margin": 0.02, "all methods": {"on_each_member's_sign": {"agree": 5, "disagree": 0}, "on_each_pair's_order": {"agree": 7, "disagree": 1, "too_close_to_tell": 2}}, "DD-PBE0 against HSE06": {"on_each_member's_sign": {"agree": 5, "disagree": 0}, "on_each_pair's_order": {"agree": 8, "disagree": 0, "too_close_to_tell": 2}, "mean_difference": -0.104, "mean_absolute_difference_as_percent_of_the_mean_size": 7.2, "mean_absolute_difference_in_changes_between_members_as_percent_of_their_mean_size": 31.9}, "r²SCAN against HSE06": {"on_each_member's_sign": {"agree": 5, "disagree": 0}, "on_each_pair's_order": {"agree": 9, "disagree": 0, "too_close_to_tell": 1}, "mean_difference": -0.087, "mean_absolute_difference_as_percent_of_the_mean_size": 6.0, "mean_absolute_difference_in_changes_between_members_as_percent_of_their_mean_size": 20.2}, "PBEsol against HSE06": {"on_each_member's_sign": {"agree": 5, "disagree": 0}, "on_each_pair's_order": {"agree": 7, "disagree": 1, "too_close_to_tell": 2}, "mean_difference": -0.245, "mean_absolute_difference_as_percent_of_the_mean_size": 16.9, "mean_absolute_difference_in_changes_between_members_as_percent_of_their_mean_size": 44.1}}}]}